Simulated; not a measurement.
{"series": "Reactions of W(CH3)6 in the gas: exchange at W–CH3", "what_changes": "the other molecule", "about": "These values are gathered from the members' own records, and the series may have further members that aren't given here. A pair of members is compared in the methods that have both. The methods disagree on it if two put it in opposite orders, each by more than any stated margin, and it's otherwise too close to tell if one is within that margin. Signs are counted likewise. A percentage is null where the mean size is within the margin. Agreement between methods doesn't show that they're right.", "quantities": [{"quantity": "the reaction's enthalpy at 298 K, in kJ/mol", "methods_and_checks": ["Single points in def2-TZVPD in PySCF, on ωB97X-D3(BJ) structures (or in a few cases ωB97X-V's) that the learned potential OrbMol-v2 proposed, with harmonic thermal terms. Each is one reaction of free molecules in the gas, which was listed by rule, and the pair may react faster in another way. Against measurements on small molecules, ωB97M-V missed three of our five marks. Its reaction enthalpies are off by 7 kJ/mol on average (8%) in 27 cases with no transition metal, which passed, and by 20 (24%) in 14 with one, which missed. Its 16 rates of abstraction are off threefold on average, which passed. Its 12 other rates are off twentyfold, and their changes between like cases by 106%, which missed. The worst are its only two of transition metals: Ti(NMe2)4 with NH3 is ten million times too slow, for no known reason, and Fe(CO)4 with H2, which changes spin, 20,000 times too fast. Its 20 activation energies are off by 7 kJ/mol (42%), which missed. In that order CCSD(T), which lacks that Ti case, is off by 6%, 16%, elevenfold, eightfold and 21%. Four more cases have no calculated rate. Nearly all the rates are of silanes and germanes, and none is of Mo, W, Ru, Rh or Ir, nor of an exchange between centres, a silylation, an addition to an oxo or a transfer of O."], "members": [{"member": "W(CH3)6 + AlCl3 → W(CH3)5Cl + Al(CH3)Cl2", "ωB97M-V": -15.8, "PW6B95-D3(BJ)": -20.2, "PBE0-D3(BJ)": -20.0, "r²SCAN-D4": -18.4}, {"member": "W(CH3)6 + AlH3 → WH(CH3)5 + AlH2(CH3)", "note": "Its own record has doubts.", "ωB97M-V": -47.1, "PW6B95-D3(BJ)": -47.5, "PBE0-D3(BJ)": -53.0, "r²SCAN-D4": -51.1}, {"member": "W(CH3)6 + BH3 → WH(CH3)5 + BH2CH3", "note": "Its own record has doubts.", "ωB97M-V": -58.8, "PW6B95-D3(BJ)": -60.3, "PBE0-D3(BJ)": -67.2, "r²SCAN-D4": -63.7}, {"member": "W(CH3)6 + CH3OH → W(CH3O)(CH3)5 + CH4", "ωB97M-V": -154.9, "PW6B95-D3(BJ)": -159.3, "PBE0-D3(BJ)": -152.5, "r²SCAN-D4": -165.2}, {"member": "W(CH3)6 + GeH4 → WH(CH3)5 + GeH3CH3", "ωB97M-V": -29.5, "PW6B95-D3(BJ)": -29.9, "PBE0-D3(BJ)": -35.6, "r²SCAN-D4": -30.9}, {"member": "W(CH3)6 + HBr → W(CH3)5Br + CH4", "ωB97M-V": -151.6, "PW6B95-D3(BJ)": -162.0, "PBE0-D3(BJ)": -157.1, "r²SCAN-D4": -158.6}, {"member": "W(CH3)6 + HCOOH → W(HCOO)(CH3)5 + CH4", "ωB97M-V": -154.6, "PW6B95-D3(BJ)": -155.2, "PBE0-D3(BJ)": -138.8, "r²SCAN-D4": -160.2}, {"member": "W(CH3)6 + HCl → W(CH3)5Cl + CH4", "ωB97M-V": -153.0, "PW6B95-D3(BJ)": -161.4, "PBE0-D3(BJ)": -156.5, "r²SCAN-D4": -161.4}, {"member": "W(CH3)6 + HI → W(CH3)5I + CH4", "ωB97M-V": -137.1, "PW6B95-D3(BJ)": -150.9, "PBE0-D3(BJ)": -146.3, "r²SCAN-D4": -143.8}, {"member": "W(CH3)6 + N2H4 → W(NH2NH)(CH3)5 + CH4", "ωB97M-V": -131.3, "PW6B95-D3(BJ)": -131.8, "PBE0-D3(BJ)": -123.8, "r²SCAN-D4": -132.7}, {"member": "W(CH3)6 + Si2H6 → W(SiH3)(CH3)5 + SiH3CH3", "note": "Its own record has doubts.", "ωB97M-V": -60.9, "PW6B95-D3(BJ)": -59.9, "PBE0-D3(BJ)": -58.1, "r²SCAN-D4": -50.5}, {"member": "W(CH3)6 + Si2H6 → WH(CH3)5 + CH3SiH2SiH3", "ωB97M-V": -41.9, "PW6B95-D3(BJ)": -41.7, "PBE0-D3(BJ)": -48.2, "r²SCAN-D4": -44.0}, {"member": "W(CH3)6 + SiH2Cl2 → W(CH3)5Cl + SiH2ClCH3", "ωB97M-V": -65.8, "PW6B95-D3(BJ)": -70.3, "PBE0-D3(BJ)": -70.2, "r²SCAN-D4": -70.9}, {"member": "W(CH3)6 + SiH3N(CH3)2 → W(N(CH3)2)(CH3)5 + SiH3CH3", "ωB97M-V": -66.1, "PW6B95-D3(BJ)": -69.4, "PBE0-D3(BJ)": -71.2, "r²SCAN-D4": -77.0}, {"member": "W(CH3)6 + SiH4 → W(SiH3)(CH3)5 + CH4", "ωB97M-V": -59.2, "PW6B95-D3(BJ)": -67.6, "PBE0-D3(BJ)": -70.2, "r²SCAN-D4": -58.7}, {"member": "W(CH3)6 + Zn(C2H5)2 → W(C2H5)(CH3)5 + Zn(C2H5)(CH3)", "note": "Its own record has doubts.", "ωB97M-V": -20.9, "PW6B95-D3(BJ)": -21.3, "PBE0-D3(BJ)": -14.1, "r²SCAN-D4": -15.1}], "agreement": {"margin": 4.0, "all methods": {"on_each_member's_sign": {"agree": 16, "disagree": 0}, "on_each_pair's_order": {"agree": 103, "disagree": 4, "too_close_to_tell": 13}}, "PW6B95-D3(BJ) against ωB97M-V": {"on_each_member's_sign": {"agree": 16, "disagree": 0}, "on_each_pair's_order": {"agree": 107, "disagree": 0, "too_close_to_tell": 13}, "mean_difference": -3.76, "mean_absolute_difference_as_percent_of_the_mean_size": 4.6, "mean_absolute_difference_in_changes_between_members_as_percent_of_their_mean_size": 8.1}, "PBE0-D3(BJ) against ωB97M-V": {"on_each_member's_sign": {"agree": 16, "disagree": 0}, "on_each_pair's_order": {"agree": 104, "disagree": 2, "too_close_to_tell": 14}, "mean_difference": -2.14, "mean_absolute_difference_as_percent_of_the_mean_size": 7.8, "mean_absolute_difference_in_changes_between_members_as_percent_of_their_mean_size": 13.1}, "r²SCAN-D4 against ωB97M-V": {"on_each_member's_sign": {"agree": 16, "disagree": 0}, "on_each_pair's_order": {"agree": 108, "disagree": 0, "too_close_to_tell": 12}, "mean_difference": -3.36, "mean_absolute_difference_as_percent_of_the_mean_size": 6.5, "mean_absolute_difference_in_changes_between_members_as_percent_of_their_mean_size": 10.3}}}, {"quantity": "the enthalpy of the fastest path's highest saddle over the free reactants at 298 K, in kJ/mol", "methods_and_checks": ["Single points in def2-TZVPD in PySCF, on ωB97X-D3(BJ) structures (or in a few cases ωB97X-V's) that the learned potential OrbMol-v2 proposed, with harmonic thermal terms. Each is one reaction of free molecules in the gas, which was listed by rule, and the pair may react faster in another way. Against measurements on small molecules, ωB97M-V missed three of our five marks. Its reaction enthalpies are off by 7 kJ/mol on average (8%) in 27 cases with no transition metal, which passed, and by 20 (24%) in 14 with one, which missed. Its 16 rates of abstraction are off threefold on average, which passed. Its 12 other rates are off twentyfold, and their changes between like cases by 106%, which missed. The worst are its only two of transition metals: Ti(NMe2)4 with NH3 is ten million times too slow, for no known reason, and Fe(CO)4 with H2, which changes spin, 20,000 times too fast. Its 20 activation energies are off by 7 kJ/mol (42%), which missed. In that order CCSD(T), which lacks that Ti case, is off by 6%, 16%, elevenfold, eightfold and 21%. Four more cases have no calculated rate. Nearly all the rates are of silanes and germanes, and none is of Mo, W, Ru, Rh or Ir, nor of an exchange between centres, a silylation, an addition to an oxo or a transfer of O."], "members": [{"member": "W(CH3)6 + AlH3 → WH(CH3)5 + AlH2(CH3)", "note": "Its own record has doubts.", "ωB97M-V": -25.0, "PW6B95-D3(BJ)": -31.4, "PBE0-D3(BJ)": -28.1, "r²SCAN-D4": -27.5}, {"member": "W(CH3)6 + BH3 → WH(CH3)5 + BH2CH3", "note": "Its own record has doubts.", "ωB97M-V": -9.1, "PW6B95-D3(BJ)": -11.8, "PBE0-D3(BJ)": -15.3, "r²SCAN-D4": -14.8}, {"member": "W(CH3)6 + CH3OH → W(CH3O)(CH3)5 + CH4", "ωB97M-V": 38.8, "PW6B95-D3(BJ)": 40.4, "PBE0-D3(BJ)": 40.9, "r²SCAN-D4": 27.1}, {"member": "W(CH3)6 + GeH4 → WH(CH3)5 + GeH3CH3", "ωB97M-V": 81.6, "PW6B95-D3(BJ)": 75.3, "PBE0-D3(BJ)": 76.7, "r²SCAN-D4": 84.5}, {"member": "W(CH3)6 + HBr → W(CH3)5Br + CH4", "ωB97M-V": 30.0, "PW6B95-D3(BJ)": 24.6, "PBE0-D3(BJ)": 26.2, "r²SCAN-D4": 24.4}, {"member": "W(CH3)6 + HCOOH → W(HCOO)(CH3)5 + CH4", "ωB97M-V": 9.7, "PW6B95-D3(BJ)": 13.0, "PBE0-D3(BJ)": 13.8, "r²SCAN-D4": -2.1}, {"member": "W(CH3)6 + HCl → W(CH3)5Cl + CH4", "ωB97M-V": 29.5, "PW6B95-D3(BJ)": 25.5, "PBE0-D3(BJ)": 25.8, "r²SCAN-D4": 21.0}, {"member": "W(CH3)6 + HI → W(CH3)5I + CH4", "ωB97M-V": 35.4, "PW6B95-D3(BJ)": 27.4, "PBE0-D3(BJ)": 30.5, "r²SCAN-D4": 32.5}, {"member": "W(CH3)6 + N2H4 → W(NH2NH)(CH3)5 + CH4", "ωB97M-V": 52.8, "PW6B95-D3(BJ)": 51.3, "PBE0-D3(BJ)": 52.7, "r²SCAN-D4": 46.9}, {"member": "W(CH3)6 + Si2H6 → W(SiH3)(CH3)5 + SiH3CH3", "note": "Its own record has doubts.", "ωB97M-V": 115.3, "PW6B95-D3(BJ)": 102.9, "PBE0-D3(BJ)": 117.1, "r²SCAN-D4": 139.2}, {"member": "W(CH3)6 + Si2H6 → WH(CH3)5 + CH3SiH2SiH3", "ωB97M-V": 56.7, "PW6B95-D3(BJ)": 46.5, "PBE0-D3(BJ)": 46.9, "r²SCAN-D4": 54.9}, {"member": "W(CH3)6 + SiH2Cl2 → W(CH3)5Cl + SiH2ClCH3", "ωB97M-V": 129.7, "PW6B95-D3(BJ)": 119.6, "PBE0-D3(BJ)": 126.9, "r²SCAN-D4": 131.1}, {"member": "W(CH3)6 + SiH3N(CH3)2 → W(N(CH3)2)(CH3)5 + SiH3CH3", "ωB97M-V": 139.5, "PW6B95-D3(BJ)": 128.6, "PBE0-D3(BJ)": 144.2, "r²SCAN-D4": 150.2}, {"member": "W(CH3)6 + SiH4 → W(SiH3)(CH3)5 + CH4", "ωB97M-V": 50.6, "PW6B95-D3(BJ)": 46.1, "PBE0-D3(BJ)": 41.2, "r²SCAN-D4": 54.1}, {"member": "W(CH3)6 + Zn(C2H5)2 → W(C2H5)(CH3)5 + Zn(C2H5)(CH3)", "note": "Its own record has doubts.", "ωB97M-V": 6.1, "PW6B95-D3(BJ)": 1.3, "PBE0-D3(BJ)": 16.0, "r²SCAN-D4": 8.7}], "agreement": {"margin": 4.0, "all methods": {"on_each_member's_sign": {"agree": 13, "disagree": 0, "too_close_to_tell": 2}, "on_each_pair's_order": {"agree": 94, "disagree": 5, "too_close_to_tell": 6}}, "PW6B95-D3(BJ) against ωB97M-V": {"on_each_member's_sign": {"agree": 14, "disagree": 0, "too_close_to_tell": 1}, "on_each_pair's_order": {"agree": 97, "disagree": 0, "too_close_to_tell": 8}, "mean_difference": -5.49, "mean_absolute_difference_as_percent_of_the_mean_size": 11.4, "mean_absolute_difference_in_changes_between_members_as_percent_of_their_mean_size": 9.3}, "PBE0-D3(BJ) against ωB97M-V": {"on_each_member's_sign": {"agree": 15, "disagree": 0}, "on_each_pair's_order": {"agree": 99, "disagree": 0, "too_close_to_tell": 6}, "mean_difference": -1.74, "mean_absolute_difference_as_percent_of_the_mean_size": 8.8, "mean_absolute_difference_in_changes_between_members_as_percent_of_their_mean_size": 11.2}, "r²SCAN-D4 against ωB97M-V": {"on_each_member's_sign": {"agree": 14, "disagree": 0, "too_close_to_tell": 1}, "on_each_pair's_order": {"agree": 97, "disagree": 1, "too_close_to_tell": 7}, "mean_difference": -0.76, "mean_absolute_difference_as_percent_of_the_mean_size": 12.5, "mean_absolute_difference_in_changes_between_members_as_percent_of_their_mean_size": 17.5}}}]}